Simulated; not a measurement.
{"formula": "Nb15W", "space_group": "Cmmm", "property": "Bader charges", "method": {"name": "r²SCAN, with Bader's analysis of the density", "program": "our DFT code", "known_error": "In our tests on over 100 crystals, our DFT code's and VASP's mean charges of an element differed by 0.01 e in the median, and by about 0.3 e at most, in perchlorates, where our DFT code's match a calculation with all the electrons."}, "notes": ["Sites are numbered by element in the order of the structure's list, and are given only where an element's atoms differ by 0.05 e or more.", "A Bader charge is not an oxidation state: in a salt it's usually smaller, and in an alloy it also counts how the atoms share the space.", "Our own script averages the atoms' charges, and gives any maximum of the density on a bond between two like atoms of a non-metal or metalloid to those atoms.", "Electrons between the atoms, as in an electride, count as an atom's unless the density has a maximum there.", "The values leave out spin–orbit coupling."], "structure": {"cell": {"a": 6.582, "b": 9.308, "c": 9.327}, "sites": [["Nb", "2a", 0, 0, 0], ["Nb", "2b", 0.5, 0, 0], ["Nb", "2c", 0.5, 0, 0.5], ["Nb", "4e", 0.25, 0.25, 0], ["Nb", "4f", 0.25, 0.25, 0.5], ["Nb", "8n", 0, 0.2499, 0.2497], ["Nb", "8o", 0.2474, 0, 0.2554], ["W", "2d", 0, 0, 0.5]], "relaxed_in": "r²SCAN", "starting_structure": "a guess, made by putting other elements into another crystal's structure, and relaxing or resizing it with learned potentials"}, "values": {"mean_charges_e": {"Nb": 0.07, "W": -1.04}, "charges_of_unlike_sites_e": {"Nb1": 0.01, "Nb2": 0.0, "Nb3": 0.07, "Nb4": -0.02, "Nb5": 0.21, "Nb6": 0.04, "Nb7": 0.1}, "mean_basin_volumes_Å3": {"Nb": 17.6, "W": 21.5}}, "ground_state": {"method": "r²SCAN", "program": "our DFT code", "energy_above_hull_meV_per_atom": 5, "magnetic_order": "none"}, "run_times": {"this_property": ["Our DFT code, r²SCAN single point with Bader charges (16 atoms, 800 k-points): 23 s on 16 vCPUs (AMD EPYC)."]}}